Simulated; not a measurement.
{"formula": "InNb3(PO4)6", "space_group": "R3", "property": "surface energy and band edges", "of": {"face": "(0 1 -1 2)", "terminations": ["2 O (out of 3 O), with O at 1.06 Å beneath it as cut", "O (out of 3 O), with O at 0.32 Å beneath it as cut"]}, "method": {"name": "r²SCAN on a slab", "program": "dft"}, "notes": ["The cut shares one plane's atoms unevenly between the two sides, and a face that ends in a whole plane can have very different values.", "The cut breaks 3.8 Nb–O (1.94 to 1.96 Å) and 1.3 In–O (2.11 Å) bonds per nm², for the two new faces together.", "The slab's two sides differ, so its energy and stress are their means, and any pair of numbers is in the order of the terminations.", "The slab is bare and stoichiometric. A learned potential (PET-OMat) chose its cut.", "The remaining notes are on the crystal's structure and ground state.", "In a wide-gap oxide of Ti, V, Nb, Ta, Mo or W, the gap in r²SCAN is typically 0 to 15% below the measured edge of absorption, by our tests."], "caution": "Some of these results are doubtful; see the notes after them.", "values": {"mean_surface_energy_J_per_m2": null, "ionisation_energy_eV": null, "electron_affinity_eV": null}, "structure": {"cell": {"a": 8.691, "c": 22.374}, "sites": [["In", "3a", 0, 0, 0.0006], ["Nb", "3a", 0, 0, 0.2186], ["Nb", "3a", 0, 0, 0.5009], ["Nb", "3a", 0, 0, 0.7171], ["P", "9b", 0.0019, 0.7181, 0.1087], ["P", "9b", 0.0557, 0.3835, 0.2763], ["O", "9b", 0.0058, 0.8136, 0.4545], ["O", "9b", 0.0174, 0.1902, 0.2689], ["O", "9b", 0.0531, 0.8432, 0.7647], ["O", "9b", 0.0616, 0.8389, 0.0558], ["O", "9b", 0.1588, 0.4811, 0.2199], ["O", "9b", 0.1594, 0.6874, 0.8322], ["O", "9b", 0.1704, 0.4431, 0.6143], ["O", "9b", 0.1803, 0.4631, 0.3307]], "relaxed_in": "r²SCAN", "starting_structure": "a guess, made by putting other elements into another crystal's structure, and relaxing or resizing it with learned potentials", "slab": {"atoms": 102, "thickness_A": 18.7, "surface_cell": {"a": 8.69, "b": 8.99, "gamma": 90.0}}}, "ground_state": {"method": "r²SCAN", "program": "dft", "energy_above_hull_meV_per_atom": 0, "magnetic_order": "none"}, "notes_on_the_results": {"notes": ["As cut, the slab has an electric field inside, from a polar cut or from charge that passes between its sides, and it wasn't relaxed. Another termination of this face needn't have one. Such a field tilts a slab's levels, and makes its energy depend on its thickness. So its figures are unreliable, and none is given as a value."], "on_the_method": {"known_error": "None applies, since it gives no value."}}, "run_times": {"this_property": ["The learned potential PET-OMat, first guess at the structure, which DFT may not use (34 atoms): 19 s on 4 vCPUs (AMD EPYC).", "The learned potential PET-OMat, screening and relaxations of candidate slabs, 6 runs: from 8 s (at most 128 atoms) to 11 min (at most 200 atoms, 5 faces) on 16 vCPUs, summing to 34 min.", "r²SCAN single point, 26 runs: from 15 s (34 atoms, 36 k-points) to 24 min (204 atoms, 20 k-points, cell with vacuum) on 16 vCPUs (Intel Xeon), summing to 2.3 h.", "r²SCAN single point, 3 runs (34 atoms, 36 k-points): 50 s each on 4 vCPUs (Intel Xeon), summing to 2.5 min.", "r²SCAN relaxation in a fixed cell, 7 runs (cell with vacuum): from 93 s (68 atoms, 4 k-points, 18 steps) to 16 min (204 atoms, 4 k-points, 21 steps) on 16 vCPUs (Intel Xeon), summing to 46 min.", "r²SCAN single point with band energies, 3 runs (cell with vacuum): from 9.3 min (170 atoms, 12 k-points, bands at 17 k-points) to 15 min (102 atoms, 49 k-points, bands at 20 k-points) on 16 vCPUs (Intel Xeon), summing to 34 min.", "r²SCAN single point with band energies (34 atoms, 16 k-points, bands at 1 k-point): 14 s on 4 vCPUs (Intel Xeon).", "HSE06 single point with band energies (34 atoms, 16 k-points, bands at 4 k-points): 99 s on 16 vCPUs (Intel Xeon).", "HSE06 single point, 2 runs (cell with vacuum): 3.5 min (102 atoms, 4 k-points) and 4.0 min (68 atoms, 9 k-points) on 16 vCPUs (Intel Xeon).", "Together these used 70 vCPU-hours.", "These runs were for 5 cuts of its faces together."]}}